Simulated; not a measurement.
{"series": "Wet etching by H₃O⁺ (hydrolysis), with 3 further water molecules: Si–Cl, with OH or OSiH₃ on the centre", "what_changes": "the number of OSiH₃ groups on the centre", "about": "These values are gathered from the members' own records, and the series may have further members that aren't given here. A pair of members is compared in the methods that have both. The methods disagree on it if two put it in opposite orders, each by more than any stated margin, and it's otherwise too close to tell if one is within that margin. Signs are counted likewise. A percentage is null where the mean size is within the margin. Agreement between methods doesn't show that they're right.", "quantities": [{"quantity": "the free-energy barrier at 25 °C, in kJ/mol, as the largest rise from the separate reactants, their complex or an intermediate", "methods_and_checks": ["Each cluster is a free molecule, whose name gives the bond that breaks after a dash, or as atoms 1 and 2 of its SMILES, and one step's rate isn't a film's etch rate. The functionals' values are def2-TZVPD single points by PySCF 2.15.1, in SMD water unless another continuum is named, on B3LYP-D4's structures, which a learned potential proposed, and with B3LYP-D4's vibrations. Any CCSD(T) is Psi4 1.11's DLPNO, with MP2's correction to the basis limit and ωB97M-V's solvation. The separate reactants are the cluster alone, and the etchant with its waters, each at 1 mol/L but for water, which is pure. Every method's barrier is along the path whose top is the lowest found by ωB97M-V, though it may start from a minimum beside that path, and every method's highest free energy is on that same path, which needn't be the lowest by the other methods. These calculations missed their check against measurements. ωB97M-V's barriers are 13 kJ/mol (17%) off on average for molecules in water, and order 49 of 53 clearly different pairs rightly, but its differences are about as far off as the measured ones are large. Against films' etch rates it's 27 kJ/mol (30%) off for Si, Ge and their compounds, and 44 (54%) too low for metals' oxides. It orders only 24 of 35 clear pairs of films rightly, and wrongly makes nitride faster than silica in dilute HF, and Ge slower than Si in H₂O₂.", "H₃O⁺ has to stay beside the bond, and one of its own few waters attacks, so its barrier is probably higher than in a bath. ", "Water's own path also runs in such a bath, so a barrier above water's doesn't mean that this etchant slows the step."], "members": [{"member": "Si(OH)₃–Cl", "note": "Associative.", "PBE0-D3(BJ)": 67.0, "r²SCAN-D4": 63.4, "LC-ωPBE-D3(BJ)": 71.1, "CCSD(T)": 70.1, "ωB97M-V in C-PCM": 70.5}, {"member": "Si(OSiH₃)(OH)₂–Cl", "note": "Associative.", "PBE0-D3(BJ)": 61.8, "r²SCAN-D4": 60.8, "LC-ωPBE-D3(BJ)": 64.4, "CCSD(T)": 72.0, "ωB97M-V in C-PCM": 71.3}, {"member": "Si(OSiH₃)₂(OH)–Cl", "note": "Associative.", "PBE0-D3(BJ)": 69.5, "r²SCAN-D4": 65.8, "LC-ωPBE-D3(BJ)": 74.5}, {"member": "Si(OSiH₃)₃–Cl", "note": "Associative.", "PBE0-D3(BJ)": 82.5, "r²SCAN-D4": 79.0, "LC-ωPBE-D3(BJ)": 82.7, "ωB97M-V in C-PCM": 90.3}]}, {"quantity": "the path's highest free energy above the separate reactants at 25 °C, in kJ/mol", "methods_and_checks": ["Each cluster is a free molecule, whose name gives the bond that breaks after a dash, or as atoms 1 and 2 of its SMILES, and one step's rate isn't a film's etch rate. The functionals' values are def2-TZVPD single points by PySCF 2.15.1, in SMD water unless another continuum is named, on B3LYP-D4's structures, which a learned potential proposed, and with B3LYP-D4's vibrations. Any CCSD(T) is Psi4 1.11's DLPNO, with MP2's correction to the basis limit and ωB97M-V's solvation. The separate reactants are the cluster alone, and the etchant with its waters, each at 1 mol/L but for water, which is pure. Every method's barrier is along the path whose top is the lowest found by ωB97M-V, though it may start from a minimum beside that path, and every method's highest free energy is on that same path, which needn't be the lowest by the other methods. These calculations missed their check against measurements. ωB97M-V's barriers are 13 kJ/mol (17%) off on average for molecules in water, and order 49 of 53 clearly different pairs rightly, but its differences are about as far off as the measured ones are large. Against films' etch rates it's 27 kJ/mol (30%) off for Si, Ge and their compounds, and 44 (54%) too low for metals' oxides. It orders only 24 of 35 clear pairs of films rightly, and wrongly makes nitride faster than silica in dilute HF, and Ge slower than Si in H₂O₂.", "H₃O⁺ has to stay beside the bond, and one of its own few waters attacks, so its barrier is probably higher than in a bath. ", "Water's own path also runs in such a bath, so a barrier above water's doesn't mean that this etchant slows the step."], "members": [{"member": "Si(OH)₃–Cl", "PBE0-D3(BJ)": 67.0, "r²SCAN-D4": 63.4, "LC-ωPBE-D3(BJ)": 71.1, "CCSD(T)": 70.1, "ωB97M-V in C-PCM": 70.5}, {"member": "Si(OSiH₃)(OH)₂–Cl", "PBE0-D3(BJ)": 61.8, "r²SCAN-D4": 60.8, "LC-ωPBE-D3(BJ)": 64.4, "CCSD(T)": 72.0, "ωB97M-V in C-PCM": 71.3}, {"member": "Si(OSiH₃)₂(OH)–Cl", "PBE0-D3(BJ)": 69.5, "r²SCAN-D4": 65.8, "LC-ωPBE-D3(BJ)": 74.5}, {"member": "Si(OSiH₃)₃–Cl", "PBE0-D3(BJ)": 82.5, "r²SCAN-D4": 79.0, "LC-ωPBE-D3(BJ)": 82.7, "ωB97M-V in C-PCM": 90.3}]}]}